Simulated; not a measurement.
{"material": "P-62m Pd₂Si(10-10) on Pmmn CrSBr(001)", "family": "metals on semiconductors and insulators", "design": {"substrate": "CrSBr", "film": "Pd2Si", "fit": 1}, "method": "One abrupt interface between two stoichiometric slabs in vacuum, at 0 K, with the film strained to the substrate. Indices are on the axes of each space group's standard setting. Each crystal was relaxed beforehand in r²SCAN+rVV10 in VASP. The learned potential PET-MAD ranked its faces and endings, and with D3 chose the arrangement, and but for magnetic metals and some other magnets set the film's thinning and inner displacements and each slab's far face, which DFT holds as they are. r²SCAN+rVV10 in our DFT code (PAW, 480 eV, dipole correction) relaxed up to 6 Å on each side of the interface, and the same atoms of each slab alone, for up to three pairs of endings. The values are those of the pair with the highest work of separation less the cost of its two cuts, which is the potential's less what the bare slabs gain in DFT. Band edges are those of the unstrained bulk crystals in HSE06, plus any spin–orbit shift from r²SCAN in VASP, lined up by the atoms' potentials in each slab's middle, and followed to the interface along any field there.", "check_against_measurements": {"summary": "The barriers were compared with published measurements on 249 pairs, whatever face was measured and with a pair's two barriers related by its measured gap, and were 0.45 eV off for electrons and 0.53 for holes (root mean square), with the largest misses on wide gaps. Their differences between two substrates under one metal beat predicting none, though for electrons only narrowly without the gaps of over 5 eV, but those between two metals on one substrate didn't: they were 0.44 eV off against 0.38, though 70% of those measured at 0.2 eV or more had the right sign. The works were compared with those of 62 pairs, mostly from liquid drops on ceramics or glass and then raised by 28% (the median by which the solid metals' calculated surface energies exceed their liquids' measured surface tensions), and were 0.76 J/m² too high on average, most of all on nitrides, SiC and diamond, and their differences were worse than predicting none (1.04 against 0.54 J/m²). The dipole is unchecked. Where two metals' barriers were calculated to differ by 0.65 eV or more, the measured difference was typically a third of that, so a ranking of metals is the calculation's, and may not hold in real contacts. The 25 electron barriers that were calculated at 0.6 eV or less, with 1.5 eV or more for holes, were 0.5 eV too low on average. About a fifth of the library was added after this comparison: most of its magnets, ordered alloys and semimetals, every crystal of over 24 atoms, and those with Pr, Nd or a noble gas. Eleven electron barriers with those metals, seven of them Cr's, were then 0.77 eV off, or 0.43 without Cr on BN, which was 2.2 eV too low. Three more were stopped unfinished.", "properties": {"electron barrier": {"bar": "missed, with an error in a change of substrate of 0.63 eV, against a bar of 0.40 and 1.31 for predicting no change", "least_change_taken_as_resolved": "0.65 eV"}, "hole barrier": {"bar": "missed, with an error in a change of substrate of 0.80 eV, against a bar of 0.40 and 1.71 for predicting no change", "least_change_taken_as_resolved": "0.8 eV"}}, "failed": {"a barrier's change between two metals on one substrate": "an error of 0.44 eV, against a bar of 0.40 and 0.38 for predicting no change", "work of separation": "an error in a change of 1.04 J/m², against a bar of 0.45 and 0.54 for predicting no change"}}, "known_limit": "Against measurements of liquid metals on crystals with a gap, this method's works of separation did worse than predicting no change. They are those of ideal, clean faces, and can be many times the measured ones, above all on diamond, SiC and nitrides.", "warnings": ["HSE06 can miss a magnet's gap by over 1 eV. It makes those of iron(III)'s and chromium(III)'s oxides too wide, and those of manganese(II)'s compounds too narrow.", "Nothing tests how far the two crystals would react in time, or whether this interface could be grown. Other faces, endings or oxygen contents can give very different values."], "caution": "Some of these results are doubtful; see the notes after them.", "substrate": {"formula": "CrSBr", "space_group": "Pmmn", "lattice_lengths_A": [3.525, 4.746, 7.974], "face": "(001)", "cells_in_the_ending": 1, "outer_planes_before_relaxing": "Br, Cr at 1.8 Å, S at 2.2 Å", "on_the_relaxed_bare_face": "each element's outermost atom lies at a depth of 0.0 Å for Br, 1.8 Å for Cr and 2.2 Å for S", "hse06_gap_eV": 1.73, "r2scan_rvv10_gap_without_spin_orbit_coupling_eV": 0.89, "spin_orbit_coupling_included": true, "bare_ionisation_energy_eV": 6.88, "bare_electron_affinity_eV": 5.14}, "film": {"formula": "Pd2Si", "space_group": "P-62m", "lattice_lengths_A": [6.466, 6.466, 3.492], "face": "(10-10)", "cells_in_the_ending": 1, "outer_planes_before_relaxing": "Pd, Si at 0.3 Å, Pd at 0.7 Å, Pd₂Si at 2.2 Å", "on_the_relaxed_bare_face": "each element's outermost atom lies at a depth of 0.0 Å for Pd and 0.2 Å for Si", "note": "The lattice lengths are the unstrained crystal's, and the bare levels the strained film's.", "bare_work_function_eV": 4.74}, "fit": "3 cells of Pd₂Si(10-10) on 4 of CrSBr(001), with [0001] along [100], in 66.9 Å² and 153 atoms; the film is strained by +1.0% and −2.1% in the plane and +0.9% along its normal", "values": {"electron_barrier_eV": 0.33, "hole_barrier_eV": 1.4, "work_of_separation_J_per_m2": 0.51, "shortest_distance_across_A": 2.69, "interface_dipole_eV": -0.74}, "standard_errors": {"electron_barrier_eV": 0.2, "hole_barrier_eV": 0.2, "interface_dipole_eV": 0.2}, "definitions": {"electron_barrier_eV": "The substrate's conduction edge less the Fermi level.", "hole_barrier_eV": "The Fermi level less the substrate's valence edge.", "work_of_separation_J_per_m2": "The energy to part the interface into two relaxed slabs, with the film still strained.", "shortest_distance_across_A": "The shortest distance between an atom of the substrate and one of the film.", "interface_dipole_eV": "How far joining raises the film's levels against the substrate's, from where a common vacuum level puts them.", "standard_errors": "Rough allowances for tied endings, a field in a slab, charge in r²SCAN's bands or a semimetal's gap on the k-mesh. They aren't statistical, and leave out the method's own error."}, "search": ["the learned potential PET-MAD, with D3's dispersion, relaxed 30 placings of 3 pairs of endings, and has a work of separation of 0.46 J/m² for this one", "CrSBr ends, before relaxing and in one cell of its face, in Br, Cr at 1.8 Å, S at 2.2 Å", "Pd₂Si ends, before relaxing and in one cell of its face, in Pd, Si at 0.3 Å, Pd at 0.7 Å, Pd₂Si at 2.2 Å", "the potential has no spin, and was given Al in place of Cr", "in the search, magnetic CrSBr kept its bulk's structure throughout"], "other_endings": ["in the same DFT with Pd₂Si ending in Pd, Si at 0.4 Å, Pd at 0.7 Å, Pd at 1.9 Å, which ranks 0.13 J/m² behind: electron barrier 0.33 eV, hole barrier 1.40 eV, dipole −0.79 eV and work of separation 0.50 J/m², with a bare work function of 4.69 eV for Pd₂Si and Pd–Br nearest across (its joined cell's furthest atom, of Pd, moved 0.35 Å; less sure, for charge in r²SCAN's own bands)", "in the same DFT with Pd₂Si ending in Pd₂Si, Pd at 1.5 Å, Si at 1.9 Å, Pd at 2.2 Å, which ranks 0.14 J/m² behind: electron barrier 0.33 eV, hole barrier 1.40 eV, dipole −0.79 eV and work of separation 0.48 J/m², with a bare work function of 4.68 eV for Pd₂Si and Pd–Br nearest across (its joined cell's furthest atom, of Pd, moved 0.37 Å; less sure, for charge in r²SCAN's own bands)"], "bonding": "shortest distance across 2.69 Å (Pd–Br, the film's atom first); contacts within 1.17 times their covalent radii and 0.7 Å of both atoms' shortest: Pd–Br 3.0 per nm² at 2.69–2.70 Å", "magnetism": ["bulk CrSBr is ferromagnetic, with 3.1 µB on Cr and 3.0 µB for each formula unit, which came lowest from 7 collinear starts in VASP's r²SCAN before it was relaxed, though another nearly ties with it; longer and non-collinear orders weren't tried, and the real crystal's may differ", "in our DFT code's spheres, which differ from VASP's, its magnetic atoms nearest the interface have 2.9 µB on Cr, against 2.8 µB on Cr at the bare face; inside the slab they have 2.8 µB on Cr", "CrSBr's spin–orbit shifts are for one arbitrary direction of its spins", "with spins started as in the bulk, the joined cell has 72.6 µB, and its parts 72.0"], "moments_of_the_structures_atoms_bohr_magnetons": [-0.0, 2.78, -0.11, -0.11, 2.78, -0.0, -0.0, 2.78, -0.11, -0.11, 2.78, -0.0, -0.0, 2.81, -0.12, -0.11, 2.89, -0.01, -0.0, 2.78, -0.11, -0.11, 2.78, -0.0, -0.0, 2.78, -0.11, -0.11, 2.78, -0.0, -0.0, 2.81, -0.12, -0.1, 2.87, -0.01, -0.0, 2.78, -0.11, -0.11, 2.78, -0.0, -0.0, 2.78, -0.11, -0.11, 2.78, -0.0, -0.0, 2.82, -0.12, -0.11, 2.89, -0.0, -0.0, 2.78, -0.11, -0.11, 2.78, -0.0, -0.0, 2.78, -0.11, -0.11, 2.78, -0.0, -0.0, 2.82, -0.13, -0.11, 2.9, -0.01, -0.0, -0.0, -0.0, -0.0, -0.0, 0.0, -0.0, -0.0, -0.0, -0.0, -0.0, -0.0, -0.0, -0.0, 0.0, -0.0, -0.0, -0.0, -0.0, -0.0, -0.0, -0.0, -0.0, -0.0, -0.0, -0.0, -0.01, -0.0, -0.0, -0.0, -0.0, -0.0, 0.0, -0.0, -0.0, -0.0, -0.0, -0.0, -0.0, -0.0, -0.0, -0.0, 0.0, -0.0, -0.0, -0.0, -0.0, -0.0, -0.0, 0.0, -0.0, -0.0, 0.0, 0.0, -0.0, -0.0, -0.0, -0.0, -0.0, -0.0, -0.0, -0.0, -0.0, -0.0, -0.0, -0.0, -0.0, -0.0, 0.0, 0.0, -0.0, 0.0, 0.0, -0.0, -0.0, 0.0, 0.0, 0.0, -0.0, -0.0, 0.0], "structure": {"cell_A": [[3.525, 0.0, 0.0], [0.0, 18.984, 0.0], [0.0, 0.0, 53.76]], "symbols": "Br Cr S S Cr Br Br Cr S S Cr Br Br Cr S S Cr Br Br Cr S S Cr Br Br Cr S S Cr Br Br Cr S S Cr Br Br Cr S S Cr Br Br Cr S S Cr Br Br Cr S S Cr Br Br Cr S S Cr Br Br Cr S S Cr Br Br Cr S S Cr Br Pd Si Pd Pd Pd Si Pd Si Pd Pd Si Pd Pd Pd Si Pd Si Pd Pd Si Pd Pd Pd Si Pd Si Pd Pd Si Pd Pd Pd Si Pd Si Pd Pd Si Pd Pd Pd Si Pd Si Pd Pd Si Pd Pd Pd Si Pd Si Pd Pd Si Pd Pd Pd Si Pd Si Pd Pd Si Pd Pd Pd Si Pd Si Pd Pd Si Pd Pd Pd Si Pd Si Pd", "substrate_atoms": 72, "positions_from_the_learned_potential_A": [[0.0, 2.37, 7.13], [1.76, 2.37, 8.91], [1.76, 0.0, 9.31], [0.0, 2.37, 10.52], [0.0, 0.0, 10.92], [1.76, 0.0, 12.7], [0.0, 2.37, 15.1], [1.76, 2.37, 16.88], [1.76, 0.0, 17.28], [0.0, 2.37, 18.49], [0.0, 0.0, 18.9], [1.76, 0.0, 20.67], [0.0, 2.37, 23.08], [1.76, 2.37, 24.85], [1.76, 0.0, 25.26], [0.0, 2.37, 26.47], [0.0, 0.0, 26.87], [1.76, 0.0, 28.65], [0.0, 7.12, 7.13], [1.76, 7.12, 8.91], [1.76, 4.75, 9.31], [0.0, 7.12, 10.52], [0.0, 4.75, 10.92], [1.76, 4.75, 12.7], [0.0, 7.12, 15.1], [1.76, 7.12, 16.88], [1.76, 4.75, 17.28], [0.0, 7.12, 18.49], [0.0, 4.75, 18.9], [1.76, 4.75, 20.67], [0.0, 7.12, 23.08], [1.76, 7.12, 24.85], [1.76, 4.75, 25.26], [0.0, 7.12, 26.47], [0.0, 4.75, 26.87], [1.76, 4.75, 28.65], [0.0, 11.86, 7.13], [1.76, 11.86, 8.91], [1.76, 9.49, 9.31], [0.0, 11.86, 10.52], [0.0, 9.49, 10.92], [1.76, 9.49, 12.7], [0.0, 11.86, 15.1], [1.76, 11.86, 16.88], [1.76, 9.49, 17.28], [0.0, 11.86, 18.49], [0.0, 9.49, 18.9], [1.76, 9.49, 20.67], [0.0, 11.86, 23.08], [1.76, 11.86, 24.85], [1.76, 9.49, 25.26], [0.0, 11.86, 26.47], [0.0, 9.49, 26.87], [1.76, 9.49, 28.65], [0.0, 16.61, 7.13], [1.76, 16.61, 8.91], [1.76, 14.24, 9.31], [0.0, 16.61, 10.52], [0.0, 14.24, 10.92], [1.76, 14.24, 12.7], [0.0, 16.61, 15.1], [1.76, 16.61, 16.88], [1.76, 14.24, 17.28], [0.0, 16.61, 18.49], [0.0, 14.24, 18.9], [1.76, 14.24, 20.67], [0.0, 16.61, 23.08], [1.76, 16.61, 24.85], [1.76, 14.24, 25.26], [0.0, 16.61, 26.47], [0.0, 14.24, 26.87], [1.76, 14.24, 28.65], [1.77, 15.11, 46.63], [0.01, 16.69, 46.39], [0.01, 0.09, 46.16], [1.77, 17.36, 44.69], [0.01, 15.14, 44.49], [1.77, 0.83, 44.67], [0.01, 18.95, 43.14], [0.02, 16.64, 42.69], [1.77, 14.69, 42.34], [1.77, 17.9, 41.2], [0.01, 13.45, 40.87], [0.01, 15.79, 40.47], [1.77, 14.12, 38.98], [0.01, 18.28, 38.98], [1.77, 16.62, 38.98], [0.01, 15.8, 37.48], [0.01, 0.79, 37.09], [1.77, 17.91, 36.76], [1.77, 14.73, 35.59], [0.01, 16.64, 35.26], [0.01, 18.94, 34.8], [1.77, 17.36, 33.2], [0.01, 15.15, 33.42], [1.77, 0.82, 33.26], [0.01, 0.1, 31.75], [0.01, 16.71, 31.53], [1.77, 15.11, 31.26], [1.77, 8.78, 46.63], [0.01, 10.37, 46.39], [0.01, 12.74, 46.16], [1.77, 11.03, 44.69], [0.01, 8.81, 44.49], [1.77, 13.48, 44.67], [0.01, 12.63, 43.14], [0.02, 10.31, 42.69], [1.77, 8.36, 42.34], [1.77, 11.58, 41.2], [0.01, 7.12, 40.87], [0.01, 9.46, 40.47], [1.77, 7.79, 38.98], [0.01, 11.96, 38.98], [1.77, 10.29, 38.98], [0.01, 9.47, 37.48], [0.01, 13.45, 37.09], [1.77, 11.58, 36.76], [1.77, 8.36, 35.61], [0.01, 10.33, 35.27], [0.01, 12.65, 34.83], [1.77, 11.04, 33.32], [0.01, 8.8, 33.47], [1.77, 13.5, 33.3], [0.01, 12.75, 31.81], [0.01, 10.4, 31.67], [1.77, 8.78, 31.32], [1.77, 2.45, 46.63], [0.01, 4.04, 46.39], [0.01, 6.41, 46.16], [1.77, 4.7, 44.69], [0.01, 2.48, 44.49], [1.77, 7.15, 44.67], [0.01, 6.3, 43.14], [0.02, 3.98, 42.69], [1.77, 2.03, 42.34], [1.77, 5.25, 41.2], [0.01, 0.79, 40.87], [0.01, 3.14, 40.47], [1.77, 1.46, 38.98], [0.01, 5.63, 38.98], [1.77, 3.96, 38.98], [0.01, 3.14, 37.48], [0.01, 7.12, 37.09], [1.77, 5.25, 36.76], [1.77, 2.02, 35.61], [0.02, 3.98, 35.27], [0.01, 6.29, 34.82], [1.77, 4.7, 33.26], [0.01, 2.46, 33.46], [1.77, 7.15, 33.28], [0.01, 6.42, 31.79], [0.01, 4.04, 31.62], [1.77, 2.44, 31.29]], "relaxed_positions_A": [[0.0, 2.37, 7.13], [1.76, 2.37, 8.91], [1.76, 0.0, 9.31], [0.0, 2.37, 10.52], [0.0, 0.0, 10.92], [1.76, 0.0, 12.7], [0.0, 2.37, 15.1], [1.76, 2.37, 16.88], [1.76, 0.0, 17.28], [0.0, 2.37, 18.49], [0.0, 0.0, 18.9], [1.76, 0.0, 20.67], [0.0, 2.37, 23.08], [1.76, 2.37, 24.85], [1.76, 0.0, 25.28], [0.0, 2.38, 26.48], [0.0, 0.02, 26.88], [1.76, 0.05, 28.73], [0.0, 7.12, 7.13], [1.76, 7.12, 8.91], [1.76, 4.75, 9.31], [0.0, 7.12, 10.52], [0.0, 4.75, 10.92], [1.76, 4.75, 12.7], [0.0, 7.12, 15.1], [1.76, 7.12, 16.88], [1.76, 4.75, 17.28], [0.0, 7.12, 18.49], [0.0, 4.75, 18.9], [1.76, 4.75, 20.67], [0.0, 7.12, 23.08], [1.76, 7.11, 24.85], [1.76, 4.74, 25.24], [0.0, 7.11, 26.47], [0.0, 4.74, 26.84], [1.76, 4.76, 28.67], [0.0, 11.86, 7.13], [1.76, 11.86, 8.91], [1.76, 9.49, 9.31], [0.0, 11.86, 10.52], [0.0, 9.49, 10.92], [1.76, 9.49, 12.7], [0.0, 11.86, 15.1], [1.76, 11.86, 16.88], [1.76, 9.49, 17.28], [0.0, 11.86, 18.49], [0.0, 9.49, 18.9], [1.76, 9.49, 20.67], [0.0, 11.86, 23.08], [1.76, 11.87, 24.86], [1.76, 9.49, 25.24], [0.0, 11.86, 26.49], [0.0, 9.48, 26.83], [1.76, 9.46, 28.67], [0.0, 16.61, 7.13], [1.76, 16.61, 8.91], [1.76, 14.24, 9.31], [0.0, 16.61, 10.52], [0.0, 14.24, 10.92], [1.76, 14.24, 12.7], [0.0, 16.61, 15.1], [1.76, 16.61, 16.88], [1.76, 14.24, 17.28], [0.0, 16.61, 18.49], [0.0, 14.24, 18.9], [1.76, 14.24, 20.67], [0.0, 16.61, 23.08], [1.76, 16.62, 24.86], [1.76, 14.24, 25.27], [0.0, 16.62, 26.5], [0.0, 14.25, 26.86], [1.76, 14.18, 28.73], [1.77, 15.12, 46.63], [0.01, 16.7, 46.39], [0.01, 0.09, 46.15], [1.77, 17.37, 44.69], [0.01, 15.14, 44.49], [1.77, 0.83, 44.67], [0.01, 18.96, 43.13], [0.01, 16.65, 42.69], [1.77, 14.69, 42.34], [1.77, 17.91, 41.19], [0.01, 13.45, 40.86], [0.01, 15.8, 40.47], [1.77, 14.13, 38.97], [0.01, 18.29, 38.98], [1.77, 16.62, 38.98], [0.01, 15.8, 37.48], [0.01, 0.8, 37.09], [1.77, 17.91, 36.76], [1.77, 14.7, 35.58], [0.01, 16.63, 35.26], [0.01, 18.92, 34.78], [1.77, 17.35, 33.16], [0.01, 15.16, 33.42], [1.77, 0.82, 33.24], [0.01, 0.1, 31.73], [0.01, 16.72, 31.53], [1.77, 15.15, 31.24], [1.77, 8.79, 46.63], [0.01, 10.37, 46.39], [0.01, 12.75, 46.15], [1.77, 11.04, 44.69], [0.01, 8.82, 44.49], [1.77, 13.49, 44.67], [0.01, 12.63, 43.13], [0.01, 10.32, 42.69], [1.77, 8.37, 42.34], [1.77, 11.58, 41.19], [0.01, 7.13, 40.86], [0.01, 9.47, 40.47], [1.77, 7.8, 38.97], [0.01, 11.96, 38.98], [1.77, 10.3, 38.98], [0.01, 9.48, 37.48], [0.01, 13.45, 37.09], [1.77, 11.59, 36.76], [1.77, 8.34, 35.61], [0.01, 10.32, 35.27], [0.01, 12.64, 34.81], [1.77, 11.04, 33.28], [0.01, 8.81, 33.45], [1.77, 13.51, 33.27], [0.01, 12.75, 31.8], [0.01, 10.41, 31.66], [1.77, 8.82, 31.29], [1.77, 2.46, 46.63], [0.01, 4.05, 46.39], [0.01, 6.42, 46.15], [1.77, 4.71, 44.69], [0.01, 2.49, 44.49], [1.77, 7.16, 44.67], [0.01, 6.31, 43.13], [0.01, 3.99, 42.69], [1.77, 2.04, 42.34], [1.77, 5.26, 41.19], [0.01, 0.8, 40.86], [0.01, 3.14, 40.47], [1.77, 1.47, 38.97], [0.01, 5.64, 38.98], [1.77, 3.97, 38.98], [0.01, 3.15, 37.48], [0.01, 7.13, 37.09], [1.77, 5.26, 36.76], [1.77, 1.99, 35.61], [0.01, 3.97, 35.27], [0.01, 6.28, 34.8], [1.77, 4.7, 33.24], [0.01, 2.47, 33.46], [1.77, 7.16, 33.25], [0.01, 6.41, 31.77], [0.01, 4.05, 31.62], [1.77, 2.47, 31.29]], "largest_force_eV_per_A": 0.077}, "notes_on_the_results": {"warnings": ["The Fermi level has reached r²SCAN's own conduction band, whose carriers hold it back, so the barriers are less sure. The edges are read just behind the relaxed atoms.", "Real CrSBr is an antiferromagnet, whose ferromagnetic layers alternate in direction."]}, "run_times": ["structure search with the learned potential PET-MAD and D3 (153 atoms): 228 s on 16 vCPUs (AMD EPYC).", "r²SCAN+rVV10 potentials and edges of a bulk crystal in our DFT code (6 atoms): 9 s on 16 vCPUs (AMD EPYC).", "HSE06 band edges of a bulk crystal in our DFT code (6 atoms): 20 s on 16 vCPUs (Intel Xeon).", "r²SCAN+rVV10 relaxation of a slab in our DFT code, 3 runs (153 atoms): 1,088 to 1,150 s each on 60 vCPUs (AMD EPYC, Intel Xeon).", "r²SCAN+rVV10 single point of a slab in our DFT code, 3 runs (153 atoms): 427 to 469 s each on 60 vCPUs (AMD EPYC, Intel Xeon).", "r²SCAN+rVV10 relaxation of a slab in our DFT code, 4 runs (72 to 81 atoms): 30 to 210 s each on 16 vCPUs (AMD EPYC).", "r²SCAN+rVV10 single point of a slab in our DFT code, 4 runs (72 to 81 atoms): 39 to 140 s each on 16 vCPUs (AMD EPYC)."]}